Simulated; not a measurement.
{"series": "Thermal ALD on γ-TiAl(110) with Al(CH3CH(CH2)CH3)3", "what_changes": "the metal's precursor", "about": "These values are gathered from the members' own records, and the series may have further members that aren't given here. A pair of members is compared in the methods that have both. The methods disagree on it if two put it in opposite orders, each by more than any stated margin, and it's otherwise too close to tell if one is within that margin. Signs are counted likewise. A percentage is null where the mean size is within the margin. Agreement between methods doesn't show that they're right.", "quantities": [{"quantity": "the lowest temperature at which the precursor by itself goes on depositing its metal, or a carbide, nitride, oxide or phosphide of it, in K", "methods_and_checks": ["Our own mean-field simulations of thermal ALD on one face of the film, every 25 °C from 50 to 650 °C, with rate constants from plane-wave DFT: rev-vdW-DF2's structures and vibrations, and each functional's single points. Doses are 10 Pa of the precursor for 2 s and 100 Pa of each co-reactant for 10 s. optB88-vdW is close kin to rev-vdW-DF2, and RPBE has no dispersion, which can give a molecule a false barrier to landing. The model has only the film's own surface and buries free carbon only where a quantity says so, so it can miss the decomposition that ends a real window. It assumes that by-products never return, so that an uphill cycle can run, that a dose of Si or B limits itself, and that just one layer of a compound film can react in a cycle, and mixes freely. It also assumes that H and a co-reactant's own species don't crowd the precursor's, though in DFT's layers they do. Many windows rest on that, so a note gives rev-vdW-DF2's value with shared crowding where it differs. Each cycle has its own list of steps, whose choice can change a carbon-bearing precursor's growth hundreds of times, and decide whether there is any. A full layer can jam, since a step's products need their whole size in it, which can give a false lack of growth. Growth can be very sensitive to those sizes: making one residue 7% smaller cut one cycle's a hundredfold, and giving fragments that differ only in H their own sizes, in place of one, moved some onsets by over 200 K, in several functionals alike. Growth counts as the film's where it's near its composition, the precursor doesn't go on depositing with its residues, and no one foreign solid stays favoured, with over one atom a nm² of its foreign elements on the face, through all the doses (in unlimited growth, the precursor's) of the last cycle, or of most of the last ones where they swing. One usually is after some dose, so a real film may be impure. Growth doesn't count as self-limited where a longer dose of the precursor, or of a co-reactant with Al or Zn, was found to raise the deposit steeply, to several layers. All four functionals put every checked deposition from a halide, a carbonyl or RuO4 too far uphill, by about half of its enthalpy's mean size, so a lack of growth, or etching, may be false even where they agree. This model missed our pass mark against published processes (70% of each outcome right, and temperatures within 50 K, better than guessing their median and 75% in order). So did an earlier version, whose cases guided its changes. It ran at its own doses, on flat faces, and is fitted to no case, but wasn't built blind to any. Growth counted, self-limited or not, at any temperature that the paper tried, unless one foreign solid stayed favoured. The figures are rev-vdW-DF2's. Its new cases are too few for a pass. Of 6 processes that grew the metal, it grew it in 3, but all of those are just old cases with one more dose. In 6 that grew an oxide or a nitride, it grew no metal, but nothing else either. For 7 precursors, its temperatures of decomposition were a mean 219 K from the published ones (42% of the absolute temperature; +162 K with its sign), or 120 K (23%; +40 K) if their carbon can become graphite, against 85 K for guessing their median. Many of the published ones are only upper bounds, and one is disputed. On the old cases, which are no test of the changes, it grew the metal in 19 of the 24 that did (RPBE in 4, and rev-vdW-DF2 in 2 if every adsorbate crowds every other), and wrongly in 3 of the 11 that didn't. It was off by 78 K (16%; +58 K) in 18 lowest reported temperatures of growth, against 47 K for guessing, and by 267 K (50%; +255 K) in 8 of decomposition, or 126 K (24%; +37 K) with graphite, against 86 K. Temperatures outside 50 to 650 °C count as those ends, and without graphite 9 of the 15 precursors didn't decompose below 650 °C. Most of the processes that grew the metal burn the ligands of Ru, Rh or Ir, and none confirms the model's growth from a chloride, or of a silicide or an aluminide. The model also missed our pass mark on published processes for Co, Cu, Ni, Pt, W and four nitrides, with no silicide or aluminide among them. They were listed beforehand, but the model was then changed after runs on closely related cycles, and a few weren't calculated. In rev-vdW-DF2 it grew the metal in 13 of 15 that did (7 if every adsorbate crowds every other, and 4 in RPBE), though two of those were only a Cu precursor's own decomposition. The count stayed at 13 until more of nitrogen's steps were added, which made it 14, but that came after these results had been seen, so the gain is no test. It grew the metal in just 2 of 12 more that had been set aside as poorer tests. It grew a conducting nitride in 2 of 10 that did, and only from 450 °C. Of 28 that gave an oxide, another nitride or nothing, it wrongly grew the conductor in 11 (4 with that crowding), and nothing in 14. With O₂ or O₃ as the only co-reactant, all 12 processes of Co, Cu, Ni and W really gave oxides, but it gave the metal in 7. It was off by a mean 122 K (23% of the absolute temperature; +89 K with its sign) in 11 lowest reported temperatures of growth, most of all on the nitrides, against 79 K for guessing their median. In 11 temperatures of decomposition, many only bounds and none on Cu or Ni, it was off by 264 K (51%; +264 K), or 135 K (26%; +84 K) with graphite, against 66 K. Those figures count as 650 °C the 2 that didn't grow below that, and the 7 that didn't decompose (1 with graphite)."], "members": [{"member": "Ti(C6H6)2", "note": "No temperature can be given in rev-vdW-DF2, r²SCAN+rVV10, optB88-vdW and RPBE. The precursor's carbon has no sink in the model's main runs, so any that stays shuts the face, and limits the growth by assumption. A lack of deposition by the precursor alone, or a window's upper end, is therefore no sign that it's stable. In the other limit, if its carbon can also become graphite with no barrier, which may be too easy, the precursor alone first goes on depositing at 325 °C in rev-vdW-DF2. Only bare C atoms and chains become graphite, so any other fragments can jam the face, and delay that by over 100 K. Near or below the simulated amounts of C*, DFT's layers rebuild the face or react, so their saturation is unsure, and a real face may go on reacting."}, {"member": "Ti(CH3)Cl3", "note": "No temperature can be given in rev-vdW-DF2 and optB88-vdW. With shared crowding, 523 K. Any metal from the precursor by itself grows at this compound face's rates, though it would soon cover the face, so such growth may be false. The precursor's carbon has no sink in the model's main runs, so any that stays shuts the face, and limits the growth by assumption. A lack of deposition by the precursor alone, or a window's upper end, is therefore no sign that it's stable. In the other limit, if its carbon can also become graphite with no barrier, which may be too easy, the precursor alone first goes on depositing at 175 °C in rev-vdW-DF2. Only bare C atoms and chains become graphite, so any other fragments can jam the face, and delay that by over 100 K. TiCl3 leaves as fast as its vapour pressure in the model allows at 200 °C in r²SCAN+rVV10. That rate is an upper bound, and the pressure can be several powers of ten off, so any etching, onset or end of growth there is unsure. Near or below the simulated amounts of C*, DFT's layers rebuild the face or react, so their saturation is unsure, and a real face may go on reacting."}, {"member": "Ti(CH3CH(CH3)O)4", "note": "No temperature can be given in rev-vdW-DF2, r²SCAN+rVV10, optB88-vdW and RPBE. The precursor's carbon has no sink in the model's main runs, so any that stays shuts the face, and limits the growth by assumption. A lack of deposition by the precursor alone, or a window's upper end, is therefore no sign that it's stable. In the other limit, if its carbon can also become graphite with no barrier, which may be too easy, the precursor alone still stops up to 650 °C in rev-vdW-DF2. Other residues, or fragments that don't reach bare C, can still shut the face, so that is no sign of stability either. Near or below the simulated amounts of C* and O*, DFT's layers rebuild the face or react, so their saturation is unsure, and a real face may go on reacting."}, {"member": "Ti(N(CH3)2)2Cl2", "note": "No temperature can be given in r²SCAN+rVV10 and RPBE. With shared crowding, 648 K. Any metal from the precursor by itself grows at this compound face's rates, though it would soon cover the face, so such growth may be false. The precursor's carbon has no sink in the model's main runs, so any that stays shuts the face, and limits the growth by assumption. A lack of deposition by the precursor alone, or a window's upper end, is therefore no sign that it's stable. In the other limit, if its carbon can also become graphite with no barrier, which may be too easy, the precursor alone first goes on depositing at 400 °C in rev-vdW-DF2. Only bare C atoms and chains become graphite, so any other fragments can jam the face, and delay that by over 100 K. Near or below the simulated amounts of C*, DFT's layers rebuild the face or react, so their saturation is unsure, and a real face may go on reacting.", "rev-vdW-DF2": 873.0, "optB88-vdW": 773.0}, {"member": "Ti(N(CH3)2)3Cp", "note": "No temperature can be given in rev-vdW-DF2, r²SCAN+rVV10, optB88-vdW and RPBE. The precursor's carbon has no sink in the model's main runs, so any that stays shuts the face, and limits the growth by assumption. A lack of deposition by the precursor alone, or a window's upper end, is therefore no sign that it's stable. In the other limit, if its carbon can also become graphite with no barrier, which may be too easy, the precursor alone still stops up to 650 °C in rev-vdW-DF2. Other residues, or fragments that don't reach bare C, can still shut the face, so that is no sign of stability either. Near or below the simulated amounts of C*, DFT's layers rebuild the face or react, so their saturation is unsure, and a real face may go on reacting."}, {"member": "Ti(N(CH3)2)4", "note": "No temperature can be given in rev-vdW-DF2, r²SCAN+rVV10, optB88-vdW and RPBE. The precursor's carbon has no sink in the model's main runs, so any that stays shuts the face, and limits the growth by assumption. A lack of deposition by the precursor alone, or a window's upper end, is therefore no sign that it's stable. In the other limit, if its carbon can also become graphite with no barrier, which may be too easy, the precursor alone still stops up to 650 °C in rev-vdW-DF2. Other residues, or fragments that don't reach bare C, can still shut the face, so that is no sign of stability either. Near or below the simulated amounts of C*, DFT's layers rebuild the face or react, so their saturation is unsure, and a real face may go on reacting."}, {"member": "TiBr4", "note": "None up to 923 K in rev-vdW-DF2, r²SCAN+rVV10, optB88-vdW and RPBE. TiBr3 leaves as fast as its vapour pressure in the model allows at 200 °C in r²SCAN+rVV10; 200 to 225 °C in optB88-vdW. That rate is an upper bound, and the pressure can be several powers of ten off, so any etching, onset or end of growth there is unsure."}, {"member": "TiCl4", "note": "None up to 923 K in rev-vdW-DF2, r²SCAN+rVV10, optB88-vdW and RPBE. TiCl3 leaves as fast as its vapour pressure in the model allows at 175 to 200 °C in rev-vdW-DF2; 200 °C in r²SCAN+rVV10; 225 °C in optB88-vdW. That rate is an upper bound, and the pressure can be several powers of ten off, so any etching, onset or end of growth there is unsure. Near or below the simulated amounts of Cl*, DFT's layers rebuild the face or react, so their saturation is unsure, and a real face may go on reacting."}, {"member": "TiCpCl3", "note": "No temperature can be given in rev-vdW-DF2, r²SCAN+rVV10, optB88-vdW and RPBE. The precursor's carbon has no sink in the model's main runs, so any that stays shuts the face, and limits the growth by assumption. A lack of deposition by the precursor alone, or a window's upper end, is therefore no sign that it's stable. In the other limit, if its carbon can also become graphite with no barrier, which may be too easy, the precursor alone first goes on depositing at 425 °C in rev-vdW-DF2. Only bare C atoms and chains become graphite, so any other fragments can jam the face, and delay that by over 100 K. Near or below the simulated amounts of C*, DFT's layers rebuild the face or react, so their saturation is unsure, and a real face may go on reacting."}, {"member": "TiF4", "note": "None up to 923 K in rev-vdW-DF2, r²SCAN+rVV10, optB88-vdW and RPBE. AlF or AlF3 or TiF3 leaves as fast as its vapour pressure in the model allows at 275 to 300 and 375 °C in rev-vdW-DF2; 375 to 450 and 500 °C in r²SCAN+rVV10; 325 to 350 °C in optB88-vdW. That rate is an upper bound, and the pressure can be several powers of ten off, so any etching, onset or end of growth there is unsure."}, {"member": "TiI4", "note": "None up to 923 K in rev-vdW-DF2, r²SCAN+rVV10, optB88-vdW and RPBE. TiI3 (which is assumed to be as volatile as TiBr3) leaves as fast as its vapour pressure in the model allows at 200 to 225 °C in r²SCAN+rVV10; 200 to 225 °C in optB88-vdW. That rate is an upper bound, and the pressure can be several powers of ten off, so any etching, onset or end of growth there is unsure."}]}, {"quantity": "the lowest temperature at which one dose of the precursor by itself leaves a C atom a nm² in broken ligands, in K", "methods_and_checks": ["Our own mean-field simulations of thermal ALD on one face of the film, every 25 °C from 50 to 650 °C, with rate constants from plane-wave DFT: rev-vdW-DF2's structures and vibrations, and each functional's single points. Doses are 10 Pa of the precursor for 2 s and 100 Pa of each co-reactant for 10 s. optB88-vdW is close kin to rev-vdW-DF2, and RPBE has no dispersion, which can give a molecule a false barrier to landing. The model has only the film's own surface and buries free carbon only where a quantity says so, so it can miss the decomposition that ends a real window. It assumes that by-products never return, so that an uphill cycle can run, that a dose of Si or B limits itself, and that just one layer of a compound film can react in a cycle, and mixes freely. It also assumes that H and a co-reactant's own species don't crowd the precursor's, though in DFT's layers they do. Many windows rest on that, so a note gives rev-vdW-DF2's value with shared crowding where it differs. Each cycle has its own list of steps, whose choice can change a carbon-bearing precursor's growth hundreds of times, and decide whether there is any. A full layer can jam, since a step's products need their whole size in it, which can give a false lack of growth. Growth can be very sensitive to those sizes: making one residue 7% smaller cut one cycle's a hundredfold, and giving fragments that differ only in H their own sizes, in place of one, moved some onsets by over 200 K, in several functionals alike. Growth counts as the film's where it's near its composition, the precursor doesn't go on depositing with its residues, and no one foreign solid stays favoured, with over one atom a nm² of its foreign elements on the face, through all the doses (in unlimited growth, the precursor's) of the last cycle, or of most of the last ones where they swing. One usually is after some dose, so a real film may be impure. Growth doesn't count as self-limited where a longer dose of the precursor, or of a co-reactant with Al or Zn, was found to raise the deposit steeply, to several layers. All four functionals put every checked deposition from a halide, a carbonyl or RuO4 too far uphill, by about half of its enthalpy's mean size, so a lack of growth, or etching, may be false even where they agree. This model missed our pass mark against published processes (70% of each outcome right, and temperatures within 50 K, better than guessing their median and 75% in order). So did an earlier version, whose cases guided its changes. It ran at its own doses, on flat faces, and is fitted to no case, but wasn't built blind to any. Growth counted, self-limited or not, at any temperature that the paper tried, unless one foreign solid stayed favoured. The figures are rev-vdW-DF2's. Its new cases are too few for a pass. Of 6 processes that grew the metal, it grew it in 3, but all of those are just old cases with one more dose. In 6 that grew an oxide or a nitride, it grew no metal, but nothing else either. For 7 precursors, its temperatures of decomposition were a mean 219 K from the published ones (42% of the absolute temperature; +162 K with its sign), or 120 K (23%; +40 K) if their carbon can become graphite, against 85 K for guessing their median. Many of the published ones are only upper bounds, and one is disputed. On the old cases, which are no test of the changes, it grew the metal in 19 of the 24 that did (RPBE in 4, and rev-vdW-DF2 in 2 if every adsorbate crowds every other), and wrongly in 3 of the 11 that didn't. It was off by 78 K (16%; +58 K) in 18 lowest reported temperatures of growth, against 47 K for guessing, and by 267 K (50%; +255 K) in 8 of decomposition, or 126 K (24%; +37 K) with graphite, against 86 K. Temperatures outside 50 to 650 °C count as those ends, and without graphite 9 of the 15 precursors didn't decompose below 650 °C. Most of the processes that grew the metal burn the ligands of Ru, Rh or Ir, and none confirms the model's growth from a chloride, or of a silicide or an aluminide. The model also missed our pass mark on published processes for Co, Cu, Ni, Pt, W and four nitrides, with no silicide or aluminide among them. They were listed beforehand, but the model was then changed after runs on closely related cycles, and a few weren't calculated. In rev-vdW-DF2 it grew the metal in 13 of 15 that did (7 if every adsorbate crowds every other, and 4 in RPBE), though two of those were only a Cu precursor's own decomposition. The count stayed at 13 until more of nitrogen's steps were added, which made it 14, but that came after these results had been seen, so the gain is no test. It grew the metal in just 2 of 12 more that had been set aside as poorer tests. It grew a conducting nitride in 2 of 10 that did, and only from 450 °C. Of 28 that gave an oxide, another nitride or nothing, it wrongly grew the conductor in 11 (4 with that crowding), and nothing in 14. With O₂ or O₃ as the only co-reactant, all 12 processes of Co, Cu, Ni and W really gave oxides, but it gave the metal in 7. It was off by a mean 122 K (23% of the absolute temperature; +89 K with its sign) in 11 lowest reported temperatures of growth, most of all on the nitrides, against 79 K for guessing their median. In 11 temperatures of decomposition, many only bounds and none on Cu or Ni, it was off by 264 K (51%; +264 K), or 135 K (26%; +84 K) with graphite, against 66 K. Those figures count as 650 °C the 2 that didn't grow below that, and the 7 that didn't decompose (1 with graphite)."], "members": [{"member": "Ti(C6H6)2", "note": "None up to 923 K in RPBE. Perhaps lower in rev-vdW-DF2, r²SCAN+rVV10 and optB88-vdW. The precursor's carbon has no sink in the model's main runs, so any that stays shuts the face, and limits the growth by assumption. A lack of deposition by the precursor alone, or a window's upper end, is therefore no sign that it's stable. In the other limit, if its carbon can also become graphite with no barrier, which may be too easy, the precursor alone first goes on depositing at 325 °C in rev-vdW-DF2. Only bare C atoms and chains become graphite, so any other fragments can jam the face, and delay that by over 100 K. Near or below the simulated amounts of C*, DFT's layers rebuild the face or react, so their saturation is unsure, and a real face may go on reacting.", "rev-vdW-DF2": 323.0, "r²SCAN+rVV10": 323.0, "optB88-vdW": 323.0}, {"member": "Ti(CH3)Cl3", "note": "Any metal from the precursor by itself grows at this compound face's rates, though it would soon cover the face, so such growth may be false. The precursor's carbon has no sink in the model's main runs, so any that stays shuts the face, and limits the growth by assumption. A lack of deposition by the precursor alone, or a window's upper end, is therefore no sign that it's stable. In the other limit, if its carbon can also become graphite with no barrier, which may be too easy, the precursor alone first goes on depositing at 175 °C in rev-vdW-DF2. Only bare C atoms and chains become graphite, so any other fragments can jam the face, and delay that by over 100 K. TiCl3 leaves as fast as its vapour pressure in the model allows at 200 °C in r²SCAN+rVV10. That rate is an upper bound, and the pressure can be several powers of ten off, so any etching, onset or end of growth there is unsure. Near or below the simulated amounts of C*, DFT's layers rebuild the face or react, so their saturation is unsure, and a real face may go on reacting."}, {"member": "Ti(CH3CH(CH3)O)4", "note": "None up to 923 K in RPBE. With shared crowding, 348 K. The precursor's carbon has no sink in the model's main runs, so any that stays shuts the face, and limits the growth by assumption. A lack of deposition by the precursor alone, or a window's upper end, is therefore no sign that it's stable. In the other limit, if its carbon can also become graphite with no barrier, which may be too easy, the precursor alone still stops up to 650 °C in rev-vdW-DF2. Other residues, or fragments that don't reach bare C, can still shut the face, so that is no sign of stability either. Near or below the simulated amounts of C* and O*, DFT's layers rebuild the face or react, so their saturation is unsure, and a real face may go on reacting.", "rev-vdW-DF2": 498.0, "r²SCAN+rVV10": 573.0, "optB88-vdW": 523.0}, {"member": "Ti(N(CH3)2)2Cl2", "note": "None up to 923 K in RPBE. Perhaps lower in rev-vdW-DF2, r²SCAN+rVV10 and optB88-vdW. Any metal from the precursor by itself grows at this compound face's rates, though it would soon cover the face, so such growth may be false. The precursor's carbon has no sink in the model's main runs, so any that stays shuts the face, and limits the growth by assumption. A lack of deposition by the precursor alone, or a window's upper end, is therefore no sign that it's stable. In the other limit, if its carbon can also become graphite with no barrier, which may be too easy, the precursor alone first goes on depositing at 400 °C in rev-vdW-DF2. Only bare C atoms and chains become graphite, so any other fragments can jam the face, and delay that by over 100 K. Near or below the simulated amounts of C*, DFT's layers rebuild the face or react, so their saturation is unsure, and a real face may go on reacting.", "rev-vdW-DF2": 323.0, "r²SCAN+rVV10": 323.0, "optB88-vdW": 323.0}, {"member": "Ti(N(CH3)2)3Cp", "note": "None up to 923 K in RPBE. Perhaps lower in rev-vdW-DF2 and r²SCAN+rVV10. With shared crowding, 348 K. The precursor's carbon has no sink in the model's main runs, so any that stays shuts the face, and limits the growth by assumption. A lack of deposition by the precursor alone, or a window's upper end, is therefore no sign that it's stable. In the other limit, if its carbon can also become graphite with no barrier, which may be too easy, the precursor alone still stops up to 650 °C in rev-vdW-DF2. Other residues, or fragments that don't reach bare C, can still shut the face, so that is no sign of stability either. Near or below the simulated amounts of C*, DFT's layers rebuild the face or react, so their saturation is unsure, and a real face may go on reacting.", "rev-vdW-DF2": 323.0, "r²SCAN+rVV10": 323.0, "optB88-vdW": 348.0}, {"member": "Ti(N(CH3)2)4", "note": "None up to 923 K in RPBE. The precursor's carbon has no sink in the model's main runs, so any that stays shuts the face, and limits the growth by assumption. A lack of deposition by the precursor alone, or a window's upper end, is therefore no sign that it's stable. In the other limit, if its carbon can also become graphite with no barrier, which may be too easy, the precursor alone still stops up to 650 °C in rev-vdW-DF2. Other residues, or fragments that don't reach bare C, can still shut the face, so that is no sign of stability either. Near or below the simulated amounts of C*, DFT's layers rebuild the face or react, so their saturation is unsure, and a real face may go on reacting."}, {"member": "TiCpCl3", "note": "None up to 923 K in RPBE. With shared crowding, 698 K. The precursor's carbon has no sink in the model's main runs, so any that stays shuts the face, and limits the growth by assumption. A lack of deposition by the precursor alone, or a window's upper end, is therefore no sign that it's stable. In the other limit, if its carbon can also become graphite with no barrier, which may be too easy, the precursor alone first goes on depositing at 425 °C in rev-vdW-DF2. Only bare C atoms and chains become graphite, so any other fragments can jam the face, and delay that by over 100 K. Near or below the simulated amounts of C*, DFT's layers rebuild the face or react, so their saturation is unsure, and a real face may go on reacting.", "rev-vdW-DF2": 548.0, "r²SCAN+rVV10": 573.0, "optB88-vdW": 573.0}]}, {"quantity": "the lowest temperature at which the precursor by itself goes on depositing if its carbon can also become graphite with no barrier, in K", "methods_and_checks": ["Our own mean-field simulations of thermal ALD on one face of the film, every 25 °C from 50 to 650 °C, with rate constants from plane-wave DFT: rev-vdW-DF2's structures and vibrations, and each functional's single points. Doses are 10 Pa of the precursor for 2 s and 100 Pa of each co-reactant for 10 s. optB88-vdW is close kin to rev-vdW-DF2, and RPBE has no dispersion, which can give a molecule a false barrier to landing. The model has only the film's own surface and buries free carbon only where a quantity says so, so it can miss the decomposition that ends a real window. It assumes that by-products never return, so that an uphill cycle can run, that a dose of Si or B limits itself, and that just one layer of a compound film can react in a cycle, and mixes freely. It also assumes that H and a co-reactant's own species don't crowd the precursor's, though in DFT's layers they do. Many windows rest on that, so a note gives rev-vdW-DF2's value with shared crowding where it differs. Each cycle has its own list of steps, whose choice can change a carbon-bearing precursor's growth hundreds of times, and decide whether there is any. A full layer can jam, since a step's products need their whole size in it, which can give a false lack of growth. Growth can be very sensitive to those sizes: making one residue 7% smaller cut one cycle's a hundredfold, and giving fragments that differ only in H their own sizes, in place of one, moved some onsets by over 200 K, in several functionals alike. Growth counts as the film's where it's near its composition, the precursor doesn't go on depositing with its residues, and no one foreign solid stays favoured, with over one atom a nm² of its foreign elements on the face, through all the doses (in unlimited growth, the precursor's) of the last cycle, or of most of the last ones where they swing. One usually is after some dose, so a real film may be impure. Growth doesn't count as self-limited where a longer dose of the precursor, or of a co-reactant with Al or Zn, was found to raise the deposit steeply, to several layers. All four functionals put every checked deposition from a halide, a carbonyl or RuO4 too far uphill, by about half of its enthalpy's mean size, so a lack of growth, or etching, may be false even where they agree. This model missed our pass mark against published processes (70% of each outcome right, and temperatures within 50 K, better than guessing their median and 75% in order). So did an earlier version, whose cases guided its changes. It ran at its own doses, on flat faces, and is fitted to no case, but wasn't built blind to any. Growth counted, self-limited or not, at any temperature that the paper tried, unless one foreign solid stayed favoured. The figures are rev-vdW-DF2's. Its new cases are too few for a pass. Of 6 processes that grew the metal, it grew it in 3, but all of those are just old cases with one more dose. In 6 that grew an oxide or a nitride, it grew no metal, but nothing else either. For 7 precursors, its temperatures of decomposition were a mean 219 K from the published ones (42% of the absolute temperature; +162 K with its sign), or 120 K (23%; +40 K) if their carbon can become graphite, against 85 K for guessing their median. Many of the published ones are only upper bounds, and one is disputed. On the old cases, which are no test of the changes, it grew the metal in 19 of the 24 that did (RPBE in 4, and rev-vdW-DF2 in 2 if every adsorbate crowds every other), and wrongly in 3 of the 11 that didn't. It was off by 78 K (16%; +58 K) in 18 lowest reported temperatures of growth, against 47 K for guessing, and by 267 K (50%; +255 K) in 8 of decomposition, or 126 K (24%; +37 K) with graphite, against 86 K. Temperatures outside 50 to 650 °C count as those ends, and without graphite 9 of the 15 precursors didn't decompose below 650 °C. Most of the processes that grew the metal burn the ligands of Ru, Rh or Ir, and none confirms the model's growth from a chloride, or of a silicide or an aluminide. The model also missed our pass mark on published processes for Co, Cu, Ni, Pt, W and four nitrides, with no silicide or aluminide among them. They were listed beforehand, but the model was then changed after runs on closely related cycles, and a few weren't calculated. In rev-vdW-DF2 it grew the metal in 13 of 15 that did (7 if every adsorbate crowds every other, and 4 in RPBE), though two of those were only a Cu precursor's own decomposition. The count stayed at 13 until more of nitrogen's steps were added, which made it 14, but that came after these results had been seen, so the gain is no test. It grew the metal in just 2 of 12 more that had been set aside as poorer tests. It grew a conducting nitride in 2 of 10 that did, and only from 450 °C. Of 28 that gave an oxide, another nitride or nothing, it wrongly grew the conductor in 11 (4 with that crowding), and nothing in 14. With O₂ or O₃ as the only co-reactant, all 12 processes of Co, Cu, Ni and W really gave oxides, but it gave the metal in 7. It was off by a mean 122 K (23% of the absolute temperature; +89 K with its sign) in 11 lowest reported temperatures of growth, most of all on the nitrides, against 79 K for guessing their median. In 11 temperatures of decomposition, many only bounds and none on Cu or Ni, it was off by 264 K (51%; +264 K), or 135 K (26%; +84 K) with graphite, against 66 K. Those figures count as 650 °C the 2 that didn't grow below that, and the 7 that didn't decompose (1 with graphite)."], "members": [{"member": "Ti(C6H6)2", "note": "No temperature can be given in RPBE. With shared crowding, 648 K. The precursor's carbon has no sink in the model's main runs, so any that stays shuts the face, and limits the growth by assumption. A lack of deposition by the precursor alone, or a window's upper end, is therefore no sign that it's stable. In the other limit, if its carbon can also become graphite with no barrier, which may be too easy, the precursor alone first goes on depositing at 325 °C in rev-vdW-DF2. Only bare C atoms and chains become graphite, so any other fragments can jam the face, and delay that by over 100 K. Near or below the simulated amounts of C*, DFT's layers rebuild the face or react, so their saturation is unsure, and a real face may go on reacting.", "rev-vdW-DF2": 598.0, "r²SCAN+rVV10": 648.0, "optB88-vdW": 598.0}, {"member": "Ti(CH3)Cl3", "note": "With shared crowding, 498 K. Any metal from the precursor by itself grows at this compound face's rates, though it would soon cover the face, so such growth may be false. The precursor's carbon has no sink in the model's main runs, so any that stays shuts the face, and limits the growth by assumption. A lack of deposition by the precursor alone, or a window's upper end, is therefore no sign that it's stable. In the other limit, if its carbon can also become graphite with no barrier, which may be too easy, the precursor alone first goes on depositing at 175 °C in rev-vdW-DF2. Only bare C atoms and chains become graphite, so any other fragments can jam the face, and delay that by over 100 K. TiCl3 leaves as fast as its vapour pressure in the model allows at 200 °C in r²SCAN+rVV10. That rate is an upper bound, and the pressure can be several powers of ten off, so any etching, onset or end of growth there is unsure. Near or below the simulated amounts of C*, DFT's layers rebuild the face or react, so their saturation is unsure, and a real face may go on reacting.", "rev-vdW-DF2": 448.0, "optB88-vdW": 448.0}, {"member": "Ti(CH3CH(CH3)O)4", "note": "No temperature can be given in rev-vdW-DF2, r²SCAN+rVV10, optB88-vdW and RPBE. The precursor's carbon has no sink in the model's main runs, so any that stays shuts the face, and limits the growth by assumption. A lack of deposition by the precursor alone, or a window's upper end, is therefore no sign that it's stable. In the other limit, if its carbon can also become graphite with no barrier, which may be too easy, the precursor alone still stops up to 650 °C in rev-vdW-DF2. Other residues, or fragments that don't reach bare C, can still shut the face, so that is no sign of stability either. Near or below the simulated amounts of C* and O*, DFT's layers rebuild the face or react, so their saturation is unsure, and a real face may go on reacting."}, {"member": "Ti(N(CH3)2)2Cl2", "note": "No temperature can be given in RPBE. With shared crowding, 623 K. Any metal from the precursor by itself grows at this compound face's rates, though it would soon cover the face, so such growth may be false. The precursor's carbon has no sink in the model's main runs, so any that stays shuts the face, and limits the growth by assumption. A lack of deposition by the precursor alone, or a window's upper end, is therefore no sign that it's stable. In the other limit, if its carbon can also become graphite with no barrier, which may be too easy, the precursor alone first goes on depositing at 400 °C in rev-vdW-DF2. Only bare C atoms and chains become graphite, so any other fragments can jam the face, and delay that by over 100 K. Near or below the simulated amounts of C*, DFT's layers rebuild the face or react, so their saturation is unsure, and a real face may go on reacting.", "rev-vdW-DF2": 673.0, "r²SCAN+rVV10": 798.0, "optB88-vdW": 648.0}, {"member": "Ti(N(CH3)2)3Cp", "note": "No temperature can be given in rev-vdW-DF2, r²SCAN+rVV10, optB88-vdW and RPBE. The precursor's carbon has no sink in the model's main runs, so any that stays shuts the face, and limits the growth by assumption. A lack of deposition by the precursor alone, or a window's upper end, is therefore no sign that it's stable. In the other limit, if its carbon can also become graphite with no barrier, which may be too easy, the precursor alone still stops up to 650 °C in rev-vdW-DF2. Other residues, or fragments that don't reach bare C, can still shut the face, so that is no sign of stability either. Near or below the simulated amounts of C*, DFT's layers rebuild the face or react, so their saturation is unsure, and a real face may go on reacting."}, {"member": "Ti(N(CH3)2)4", "note": "No temperature can be given in rev-vdW-DF2, r²SCAN+rVV10, optB88-vdW and RPBE. The precursor's carbon has no sink in the model's main runs, so any that stays shuts the face, and limits the growth by assumption. A lack of deposition by the precursor alone, or a window's upper end, is therefore no sign that it's stable. In the other limit, if its carbon can also become graphite with no barrier, which may be too easy, the precursor alone still stops up to 650 °C in rev-vdW-DF2. Other residues, or fragments that don't reach bare C, can still shut the face, so that is no sign of stability either. Near or below the simulated amounts of C*, DFT's layers rebuild the face or react, so their saturation is unsure, and a real face may go on reacting."}, {"member": "TiCpCl3", "note": "No temperature can be given in RPBE. With shared crowding, 723 K. The precursor's carbon has no sink in the model's main runs, so any that stays shuts the face, and limits the growth by assumption. A lack of deposition by the precursor alone, or a window's upper end, is therefore no sign that it's stable. In the other limit, if its carbon can also become graphite with no barrier, which may be too easy, the precursor alone first goes on depositing at 425 °C in rev-vdW-DF2. Only bare C atoms and chains become graphite, so any other fragments can jam the face, and delay that by over 100 K. Near or below the simulated amounts of C*, DFT's layers rebuild the face or react, so their saturation is unsure, and a real face may go on reacting.", "rev-vdW-DF2": 698.0, "r²SCAN+rVV10": 773.0, "optB88-vdW": 698.0}]}, {"quantity": "the width of the film's window of self-limited growth up to 400 °C, in K (25 for each temperature in it)", "methods_and_checks": ["Our own mean-field simulations of thermal ALD on one face of the film, every 25 °C from 50 to 650 °C, with rate constants from plane-wave DFT: rev-vdW-DF2's structures and vibrations, and each functional's single points. Doses are 10 Pa of the precursor for 2 s and 100 Pa of each co-reactant for 10 s. optB88-vdW is close kin to rev-vdW-DF2, and RPBE has no dispersion, which can give a molecule a false barrier to landing. The model has only the film's own surface and buries free carbon only where a quantity says so, so it can miss the decomposition that ends a real window. It assumes that by-products never return, so that an uphill cycle can run, that a dose of Si or B limits itself, and that just one layer of a compound film can react in a cycle, and mixes freely. It also assumes that H and a co-reactant's own species don't crowd the precursor's, though in DFT's layers they do. Many windows rest on that, so a note gives rev-vdW-DF2's value with shared crowding where it differs. Each cycle has its own list of steps, whose choice can change a carbon-bearing precursor's growth hundreds of times, and decide whether there is any. A full layer can jam, since a step's products need their whole size in it, which can give a false lack of growth. Growth can be very sensitive to those sizes: making one residue 7% smaller cut one cycle's a hundredfold, and giving fragments that differ only in H their own sizes, in place of one, moved some onsets by over 200 K, in several functionals alike. Growth counts as the film's where it's near its composition, the precursor doesn't go on depositing with its residues, and no one foreign solid stays favoured, with over one atom a nm² of its foreign elements on the face, through all the doses (in unlimited growth, the precursor's) of the last cycle, or of most of the last ones where they swing. One usually is after some dose, so a real film may be impure. Growth doesn't count as self-limited where a longer dose of the precursor, or of a co-reactant with Al or Zn, was found to raise the deposit steeply, to several layers. All four functionals put every checked deposition from a halide, a carbonyl or RuO4 too far uphill, by about half of its enthalpy's mean size, so a lack of growth, or etching, may be false even where they agree. This model missed our pass mark against published processes (70% of each outcome right, and temperatures within 50 K, better than guessing their median and 75% in order). So did an earlier version, whose cases guided its changes. It ran at its own doses, on flat faces, and is fitted to no case, but wasn't built blind to any. Growth counted, self-limited or not, at any temperature that the paper tried, unless one foreign solid stayed favoured. The figures are rev-vdW-DF2's. Its new cases are too few for a pass. Of 6 processes that grew the metal, it grew it in 3, but all of those are just old cases with one more dose. In 6 that grew an oxide or a nitride, it grew no metal, but nothing else either. For 7 precursors, its temperatures of decomposition were a mean 219 K from the published ones (42% of the absolute temperature; +162 K with its sign), or 120 K (23%; +40 K) if their carbon can become graphite, against 85 K for guessing their median. Many of the published ones are only upper bounds, and one is disputed. On the old cases, which are no test of the changes, it grew the metal in 19 of the 24 that did (RPBE in 4, and rev-vdW-DF2 in 2 if every adsorbate crowds every other), and wrongly in 3 of the 11 that didn't. It was off by 78 K (16%; +58 K) in 18 lowest reported temperatures of growth, against 47 K for guessing, and by 267 K (50%; +255 K) in 8 of decomposition, or 126 K (24%; +37 K) with graphite, against 86 K. Temperatures outside 50 to 650 °C count as those ends, and without graphite 9 of the 15 precursors didn't decompose below 650 °C. Most of the processes that grew the metal burn the ligands of Ru, Rh or Ir, and none confirms the model's growth from a chloride, or of a silicide or an aluminide. The model also missed our pass mark on published processes for Co, Cu, Ni, Pt, W and four nitrides, with no silicide or aluminide among them. They were listed beforehand, but the model was then changed after runs on closely related cycles, and a few weren't calculated. In rev-vdW-DF2 it grew the metal in 13 of 15 that did (7 if every adsorbate crowds every other, and 4 in RPBE), though two of those were only a Cu precursor's own decomposition. The count stayed at 13 until more of nitrogen's steps were added, which made it 14, but that came after these results had been seen, so the gain is no test. It grew the metal in just 2 of 12 more that had been set aside as poorer tests. It grew a conducting nitride in 2 of 10 that did, and only from 450 °C. Of 28 that gave an oxide, another nitride or nothing, it wrongly grew the conductor in 11 (4 with that crowding), and nothing in 14. With O₂ or O₃ as the only co-reactant, all 12 processes of Co, Cu, Ni and W really gave oxides, but it gave the metal in 7. It was off by a mean 122 K (23% of the absolute temperature; +89 K with its sign) in 11 lowest reported temperatures of growth, most of all on the nitrides, against 79 K for guessing their median. In 11 temperatures of decomposition, many only bounds and none on Cu or Ni, it was off by 264 K (51%; +264 K), or 135 K (26%; +84 K) with graphite, against 66 K. Those figures count as 650 °C the 2 that didn't grow below that, and the 7 that didn't decompose (1 with graphite)."], "members": [{"member": "Ti(C6H6)2", "note": "The precursor's carbon has no sink in the model's main runs, so any that stays shuts the face, and limits the growth by assumption. A lack of deposition by the precursor alone, or a window's upper end, is therefore no sign that it's stable. In the other limit, if its carbon can also become graphite with no barrier, which may be too easy, the precursor alone first goes on depositing at 325 °C in rev-vdW-DF2. Only bare C atoms and chains become graphite, so any other fragments can jam the face, and delay that by over 100 K. Near or below the simulated amounts of C*, DFT's layers rebuild the face or react, so their saturation is unsure, and a real face may go on reacting.", "rev-vdW-DF2": 0.0, "r²SCAN+rVV10": 0.0, "optB88-vdW": 0.0, "RPBE": 0.0}, {"member": "Ti(CH3)Cl3", "note": "Any metal from the precursor by itself grows at this compound face's rates, though it would soon cover the face, so such growth may be false. The precursor's carbon has no sink in the model's main runs, so any that stays shuts the face, and limits the growth by assumption. A lack of deposition by the precursor alone, or a window's upper end, is therefore no sign that it's stable. In the other limit, if its carbon can also become graphite with no barrier, which may be too easy, the precursor alone first goes on depositing at 175 °C in rev-vdW-DF2. Only bare C atoms and chains become graphite, so any other fragments can jam the face, and delay that by over 100 K. TiCl3 leaves as fast as its vapour pressure in the model allows at 200 °C in r²SCAN+rVV10. That rate is an upper bound, and the pressure can be several powers of ten off, so any etching, onset or end of growth there is unsure. Near or below the simulated amounts of C*, DFT's layers rebuild the face or react, so their saturation is unsure, and a real face may go on reacting.", "rev-vdW-DF2": 0.0, "r²SCAN+rVV10": 0.0, "optB88-vdW": 0.0, "RPBE": 0.0}, {"member": "Ti(CH3CH(CH3)O)4", "note": "The precursor's carbon has no sink in the model's main runs, so any that stays shuts the face, and limits the growth by assumption. A lack of deposition by the precursor alone, or a window's upper end, is therefore no sign that it's stable. In the other limit, if its carbon can also become graphite with no barrier, which may be too easy, the precursor alone still stops up to 650 °C in rev-vdW-DF2. Other residues, or fragments that don't reach bare C, can still shut the face, so that is no sign of stability either. Near or below the simulated amounts of C* and O*, DFT's layers rebuild the face or react, so their saturation is unsure, and a real face may go on reacting.", "rev-vdW-DF2": 0.0, "r²SCAN+rVV10": 0.0, "optB88-vdW": 0.0, "RPBE": 0.0}, {"member": "Ti(N(CH3)2)2Cl2", "note": "Any metal from the precursor by itself grows at this compound face's rates, though it would soon cover the face, so such growth may be false. The precursor's carbon has no sink in the model's main runs, so any that stays shuts the face, and limits the growth by assumption. A lack of deposition by the precursor alone, or a window's upper end, is therefore no sign that it's stable. In the other limit, if its carbon can also become graphite with no barrier, which may be too easy, the precursor alone first goes on depositing at 400 °C in rev-vdW-DF2. Only bare C atoms and chains become graphite, so any other fragments can jam the face, and delay that by over 100 K. Near or below the simulated amounts of C*, DFT's layers rebuild the face or react, so their saturation is unsure, and a real face may go on reacting.", "rev-vdW-DF2": 0.0, "r²SCAN+rVV10": 0.0, "optB88-vdW": 0.0, "RPBE": 0.0}, {"member": "Ti(N(CH3)2)3Cp", "note": "The precursor's carbon has no sink in the model's main runs, so any that stays shuts the face, and limits the growth by assumption. A lack of deposition by the precursor alone, or a window's upper end, is therefore no sign that it's stable. In the other limit, if its carbon can also become graphite with no barrier, which may be too easy, the precursor alone still stops up to 650 °C in rev-vdW-DF2. Other residues, or fragments that don't reach bare C, can still shut the face, so that is no sign of stability either. Near or below the simulated amounts of C*, DFT's layers rebuild the face or react, so their saturation is unsure, and a real face may go on reacting.", "rev-vdW-DF2": 0.0, "r²SCAN+rVV10": 0.0, "optB88-vdW": 0.0, "RPBE": 0.0}, {"member": "Ti(N(CH3)2)4", "note": "The precursor's carbon has no sink in the model's main runs, so any that stays shuts the face, and limits the growth by assumption. A lack of deposition by the precursor alone, or a window's upper end, is therefore no sign that it's stable. In the other limit, if its carbon can also become graphite with no barrier, which may be too easy, the precursor alone still stops up to 650 °C in rev-vdW-DF2. Other residues, or fragments that don't reach bare C, can still shut the face, so that is no sign of stability either. Near or below the simulated amounts of C*, DFT's layers rebuild the face or react, so their saturation is unsure, and a real face may go on reacting.", "rev-vdW-DF2": 0.0, "r²SCAN+rVV10": 0.0, "optB88-vdW": 0.0, "RPBE": 0.0}, {"member": "TiBr4", "note": "TiBr3 leaves as fast as its vapour pressure in the model allows at 175 °C in rev-vdW-DF2; 200 to 250 °C in r²SCAN+rVV10; 200 to 225 °C in optB88-vdW. That rate is an upper bound, and the pressure can be several powers of ten off, so any etching, onset or end of growth there is unsure. Up to 400 °C the film is etched as TiBr3 in only some functionals (175 to 400 °C in RPBE), so that may be their error. At 175 °C that gas's vapour pressure is about 1e-5 Pa in rev-vdW-DF2, 1e-6 Pa in r²SCAN+rVV10, 1e-6 Pa in optB88-vdW and 1e11 Pa in RPBE. Near or below the simulated amounts of C*, DFT's layers rebuild the face or react, so their saturation is unsure, and a real face may go on reacting.", "rev-vdW-DF2": 0.0, "r²SCAN+rVV10": 0.0, "optB88-vdW": 0.0, "RPBE": 0.0}, {"member": "TiCl4", "note": "TiCl3 leaves as fast as its vapour pressure in the model allows at 175 to 225 °C in rev-vdW-DF2; 200 to 250 °C in r²SCAN+rVV10; 225 °C in optB88-vdW. That rate is an upper bound, and the pressure can be several powers of ten off, so any etching, onset or end of growth there is unsure. Up to 400 °C the film is etched as TiCl3 in only some functionals (275 °C in r²SCAN+rVV10; 175 to 400 °C in RPBE), so that may be their error. At 175 °C that gas's vapour pressure is about 1e-6 Pa in rev-vdW-DF2, 1e-7 Pa in r²SCAN+rVV10, 1e-7 Pa in optB88-vdW and 1e9 Pa in RPBE. Near or below the simulated amounts of C* and Cl*, DFT's layers rebuild the face or react, so their saturation is unsure, and a real face may go on reacting.", "rev-vdW-DF2": 0.0, "r²SCAN+rVV10": 0.0, "optB88-vdW": 0.0, "RPBE": 0.0}, {"member": "TiCpCl3", "note": "The precursor's carbon has no sink in the model's main runs, so any that stays shuts the face, and limits the growth by assumption. A lack of deposition by the precursor alone, or a window's upper end, is therefore no sign that it's stable. In the other limit, if its carbon can also become graphite with no barrier, which may be too easy, the precursor alone first goes on depositing at 425 °C in rev-vdW-DF2. Only bare C atoms and chains become graphite, so any other fragments can jam the face, and delay that by over 100 K. Near or below the simulated amounts of C*, DFT's layers rebuild the face or react, so their saturation is unsure, and a real face may go on reacting.", "rev-vdW-DF2": 0.0, "r²SCAN+rVV10": 0.0, "optB88-vdW": 0.0, "RPBE": 0.0}, {"member": "TiF4", "note": "AlF or AlF3 or TiF3 leaves as fast as its vapour pressure in the model allows at 275 to 325 and 375 °C in rev-vdW-DF2; 375 to 600 °C in r²SCAN+rVV10; 325 to 400 °C in optB88-vdW. That rate is an upper bound, and the pressure can be several powers of ten off, so any etching, onset or end of growth there is unsure. Up to 400 °C the film is etched as TiF3 in only some functionals (250 to 400 °C in RPBE), so that may be their error. At 250 °C that gas's vapour pressure is about 1e-7 Pa in rev-vdW-DF2, 1e-10 Pa in r²SCAN+rVV10, 1e-9 Pa in optB88-vdW and 1e1 Pa in RPBE. Near or below the simulated amounts of C*, DFT's layers rebuild the face or react, so their saturation is unsure, and a real face may go on reacting.", "rev-vdW-DF2": 0.0, "r²SCAN+rVV10": 0.0, "optB88-vdW": 0.0, "RPBE": 0.0}, {"member": "TiI4", "note": "TiI3 (which is assumed to be as volatile as TiBr3) leaves as fast as its vapour pressure in the model allows at 200 to 225 °C in r²SCAN+rVV10; 200 to 225 °C in optB88-vdW. That rate is an upper bound, and the pressure can be several powers of ten off, so any etching, onset or end of growth there is unsure. Near or below the simulated amounts of C*, DFT's layers rebuild the face or react, so their saturation is unsure, and a real face may go on reacting.", "rev-vdW-DF2": 0.0, "r²SCAN+rVV10": 0.0, "optB88-vdW": 0.0, "RPBE": 0.0}], "agreement": {"margin": 25.0, "all methods but RPBE": {"on_each_member's_sign": {"agree": 0, "disagree": 0, "too_close_to_tell": 11}, "on_each_pair's_order": {"agree": 0, "disagree": 0, "too_close_to_tell": 55}}, "all methods": {"on_each_member's_sign": {"agree": 0, "disagree": 0, "too_close_to_tell": 11}, "on_each_pair's_order": {"agree": 0, "disagree": 0, "too_close_to_tell": 55}}, "r²SCAN+rVV10 against rev-vdW-DF2": {"on_each_member's_sign": {"agree": 0, "disagree": 0, "too_close_to_tell": 11}, "on_each_pair's_order": {"agree": 0, "disagree": 0, "too_close_to_tell": 55}, "mean_difference": 0.0, "mean_absolute_difference_as_percent_of_the_mean_size": null, "mean_absolute_difference_in_changes_between_members_as_percent_of_their_mean_size": null}, "optB88-vdW against rev-vdW-DF2": {"on_each_member's_sign": {"agree": 0, "disagree": 0, "too_close_to_tell": 11}, "on_each_pair's_order": {"agree": 0, "disagree": 0, "too_close_to_tell": 55}, "mean_difference": 0.0, "mean_absolute_difference_as_percent_of_the_mean_size": null, "mean_absolute_difference_in_changes_between_members_as_percent_of_their_mean_size": null}, "RPBE against rev-vdW-DF2": {"on_each_member's_sign": {"agree": 0, "disagree": 0, "too_close_to_tell": 11}, "on_each_pair's_order": {"agree": 0, "disagree": 0, "too_close_to_tell": 55}, "mean_difference": 0.0, "mean_absolute_difference_as_percent_of_the_mean_size": null, "mean_absolute_difference_in_changes_between_members_as_percent_of_their_mean_size": null}}}]}